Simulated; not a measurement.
{"material": "Fd-3m Ge(100) on I4/mmm Ba₂ZnN₂(001)", "family": "junctions of semiconductors and insulators", "design": {"substrate": "Ba2ZnN2", "film": "Ge", "fit": 1}, "method": "One abrupt interface between two stoichiometric slabs in vacuum, at 0 K, with the film strained to the substrate. Indices are on the axes of each space group's standard setting. Each crystal was relaxed beforehand in r²SCAN+rVV10 in VASP. The learned potential PET-MAD ranked its faces and endings, and with D3 chose the arrangement, and but for magnetic metals and some other magnets set the film's thinning and inner displacements and each slab's far face, which DFT holds as they are. r²SCAN+rVV10 in our DFT code (PAW, 480 eV, dipole correction) relaxed up to 6 Å on each side of the interface, and the same atoms of each slab alone, for up to three pairs of endings. The values are those of the pair with the highest work of separation less the cost of its two cuts, which is the potential's less what the bare slabs gain in DFT. Band edges are those of the unstrained bulk crystals in HSE06, plus any spin–orbit shift from r²SCAN in VASP, lined up by the atoms' potentials in each slab's middle, and followed to the interface along any field there.", "check_against_measurements": {"summary": "The valence offsets were compared with published measurements on 103 pairs, whatever face was measured, and the conduction offsets on 40, many of them derived from measured gaps. They were 0.91 and 0.93 eV off (root mean square). Half of the valence offsets were within 0.38 eV, but 19 missed by over 1 eV, and the worst by 3.9 eV. Sorted afterwards, those with a face that is said to be made neutral by a partly filled plane, or with a warning of a field, did no better than predicting no change, and those with a gap of over 6 eV were about 1.2 eV off. The work and the dipole are unchecked. About a fifth of the library was added after this comparison: most of its magnets, ordered alloys and semimetals, every crystal of over 24 atoms, and those with Pr, Nd or a noble gas.", "properties": {"valence offset": {"bar": "missed, with a mean error in a change of 0.92 eV, against a bar of 0.35 and 1.76 for predicting no change", "least_change_taken_as_resolved": "0.95 eV"}, "conduction offset": {"bar": "missed, with a mean error in a change of 0.70 eV, against a bar of 0.35 and 1.42 for predicting no change", "least_change_taken_as_resolved": "0.95 eV"}}}, "known_limit": "Our DFT code often warns that a k-mesh, which is shifted off Γ, lacks the crystal's symmetry. For 107 bulk crystals with that warning, the HSE06 gaps were within 0.1 eV of VASP's. Its effect on the slabs is untested.", "warnings": ["Nothing tests how far the two crystals would react in time, or whether this interface could be grown. Other faces, endings or oxygen contents can give very different values."], "caution": "Some of these results are doubtful; see the notes after them.", "substrate": {"formula": "Ba2ZnN2", "space_group": "I4/mmm", "lattice_lengths_A": [4.146, 4.146, 12.914], "face": "(001)", "cells_in_the_ending": 1, "outer_planes_before_relaxing": "BaN, Zn at 2.0 Å", "on_the_relaxed_bare_face": "each element's outermost atom lies at a depth of 0.0 Å for Ba, 0.3 Å for N and 2.1 Å for Zn", "hse06_gap_eV": 1.18, "r2scan_rvv10_gap_without_spin_orbit_coupling_eV": 0.67, "spin_orbit_coupling_included": true, "bare_ionisation_energy_eV": 1.97, "bare_electron_affinity_eV": 0.78}, "film": {"formula": "Ge", "space_group": "Fd-3m", "lattice_lengths_A": [5.658, 5.658, 5.658], "face": "(100)", "cells_in_the_ending": 1, "outer_planes_before_relaxing": "Ge, Ge at 1.4 Å, Ge at 2.8 Å", "note": "The lattice lengths are the unstrained crystal's, and the bare levels the strained film's.", "hse06_gap_eV": 0.67, "r2scan_rvv10_gap_without_spin_orbit_coupling_eV": 0.44, "spin_orbit_coupling_included": true, "bare_ionisation_energy_eV": 4.57, "bare_electron_affinity_eV": 3.9}, "fit": "1 cell of Ge(100) on 1 of Ba₂ZnN₂(001), with [01-1] along [010], in 17.2 Å² and 38 atoms; the film is strained by +3.6% and +3.6% in the plane and −3.3% along its normal", "values": {"valence_offset_eV": 1.16, "conduction_offset_eV": 0.65, "work_of_separation_J_per_m2": 2.14, "shortest_distance_across_A": 1.94, "interface_dipole_eV": 3.77, "alignment": "staggered (type II), with the lower conduction edge in Ba₂ZnN₂ and the higher valence edge in Ge"}, "standard_errors": {"valence_offset_eV": 0.2, "conduction_offset_eV": 0.2, "interface_dipole_eV": 0.2}, "definitions": {"valence_offset_eV": "The film's valence edge less the substrate's.", "conduction_offset_eV": "The film's conduction edge less the substrate's.", "work_of_separation_J_per_m2": "The energy to part the interface into two relaxed slabs, with the film still strained.", "shortest_distance_across_A": "The shortest distance between an atom of the substrate and one of the film.", "interface_dipole_eV": "How far joining raises the film's levels against the substrate's, from where a common vacuum level puts them.", "standard_errors": "Rough allowances for tied endings, a field in a slab, charge in r²SCAN's bands or a semimetal's gap on the k-mesh. They aren't statistical, and leave out the method's own error."}, "search": ["the learned potential PET-MAD, with D3's dispersion, relaxed 32 placings, and has a work of separation of 2.09 J/m² for this one", "Ba₂ZnN₂ ends, before relaxing and in one cell of its face, in BaN, Zn at 2.0 Å", "Ge ends, before relaxing and in one cell of its face, in Ge, Ge at 1.4 Å, Ge at 2.8 Å", "the far face of Ge, away from the interface, is capped with hydrogen, which the count of atoms includes"], "other_endings": [], "bonding": "shortest distance across 1.94 Å (Ge–N, the film's atom first); contacts within 1.17 times their covalent radii and 0.7 Å of both atoms' shortest: Ge–N 5.8 per nm² at 1.94 Å, Ge–Ba 11.6 per nm² at 3.26–3.81 Å", "structure": {"cell_A": [[4.146, 0.0, 0.0], [0.0, 4.146, 0.0], [0.0, 0.0, 60.48]], "symbols": "Ba N Zn N Ba Ba N Zn N Ba Ba N Zn N Ba Ba N Zn N Ba Ge Ge Ge Ge Ge Ge Ge Ge Ge Ge Ge Ge Ge Ge Ge Ge H H", "substrate_atoms": 20, "positions_from_the_learned_potential_A": [[0.01, 4.14, 6.98], [2.08, 2.07, 7.37], [2.08, 2.07, 9.18], [2.07, 2.08, 10.99], [4.14, 4.14, 11.13], [2.07, 2.07, 13.57], [4.15, 4.15, 13.75], [0.0, 0.0, 15.57], [0.0, 0.0, 17.4], [2.07, 2.07, 17.58], [0.0, 0.0, 20.03], [2.07, 2.07, 20.21], [2.07, 2.07, 22.03], [2.07, 2.07, 23.86], [4.15, 4.15, 24.04], [2.07, 2.07, 26.43], [0.01, 4.1, 26.68], [0.0, 0.05, 28.47], [4.13, 0.36, 30.27], [2.07, 2.13, 30.53], [4.14, 2.62, 52.56], [2.06, 2.61, 51.23], [2.06, 0.54, 49.86], [4.14, 0.54, 48.48], [4.13, 2.61, 47.11], [2.06, 2.61, 45.74], [2.06, 0.54, 44.38], [4.13, 0.54, 43.01], [4.13, 2.61, 41.64], [2.06, 2.61, 40.27], [2.06, 0.54, 38.9], [4.13, 0.54, 37.54], [4.14, 2.61, 36.16], [2.07, 2.65, 34.78], [2.07, 0.56, 33.38], [4.14, 3.96, 32.1], [4.14, 1.42, 53.5], [4.13, 3.83, 53.49]], "relaxed_positions_A": [[0.01, 4.14, 6.98], [2.08, 2.07, 7.37], [2.08, 2.07, 9.18], [2.07, 2.08, 10.99], [4.14, 4.14, 11.13], [2.07, 2.07, 13.57], [4.15, 4.15, 13.75], [0.0, 0.0, 15.57], [0.0, 0.0, 17.4], [2.07, 2.07, 17.58], [0.0, 0.0, 20.03], [2.07, 2.07, 20.21], [2.07, 2.07, 22.03], [2.07, 2.07, 23.86], [4.15, 4.15, 24.04], [2.07, 2.07, 26.47], [0.0, 4.09, 26.67], [-0.0, 0.05, 28.47], [4.14, 0.42, 30.24], [2.07, 2.15, 30.51], [4.14, 2.63, 52.55], [2.07, 2.63, 51.21], [2.07, 0.55, 49.85], [4.14, 0.55, 48.47], [4.14, 2.62, 47.1], [2.06, 2.62, 45.73], [2.06, 0.55, 44.36], [4.14, 0.55, 42.99], [4.14, 2.62, 41.63], [2.06, 2.62, 40.26], [2.06, 0.55, 38.89], [4.14, 0.55, 37.52], [4.14, 2.62, 36.13], [2.06, 2.64, 34.75], [2.07, 0.55, 33.35], [4.14, 3.94, 32.08], [4.14, 1.43, 53.48], [4.14, 3.84, 53.47]], "largest_force_eV_per_A": 0.012}, "notes_on_the_results": {"warnings": ["The slab of Ba₂ZnN₂ carries a field, by which its levels are put 0.56 eV lower at the interface than in its middle. The values are less sure for that.", "Alone, the slab of Ba₂ZnN₂ has states deep in its gap, as a face that isn't fully reconstructed does. Its bare levels, the dipole and the work may therefore be far from a real surface's, and so may the line-up where the crystals hardly bond.", "Alone, the slab of Ge has states deep in its gap, as a face that isn't fully reconstructed does. Its bare levels, the dipole and the work may therefore be far from a real surface's, and so may the line-up where the crystals hardly bond.", "In r²SCAN's narrower gaps the two crystals' bands overlap, so charge that passes between them may make the offsets too small."]}, "run_times": ["structure search with the learned potential PET-MAD and D3 (38 atoms): 102 s on 16 vCPUs (AMD EPYC).", "r²SCAN+rVV10 potentials and edges of a bulk crystal in our DFT code, 2 runs (2 to 5 atoms): 3 to 5 s each on 16 vCPUs (AMD EPYC).", "HSE06 band edges of a bulk crystal in our DFT code, 2 runs (2 to 5 atoms): 4 to 9 s each on 16 vCPUs (AMD EPYC, Intel Xeon).", "r²SCAN+rVV10 relaxation of a slab in our DFT code, 2 runs (20 to 38 atoms): 75 to 444 s each on 16 vCPUs (AMD EPYC).", "r²SCAN+rVV10 single point of a slab in our DFT code, 2 runs (20 to 38 atoms): 115 to 200 s each on 16 vCPUs (AMD EPYC).", "r²SCAN+rVV10 relaxation of a slab in our DFT code (18 atoms): 35 s on 16 vCPUs (AMD EPYC).", "r²SCAN+rVV10 single point of a slab in our DFT code (18 atoms): 16 s on 16 vCPUs (Intel Xeon)."]}